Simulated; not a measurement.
{"material": "amorphous Ge₂₉As₁₃Sb₁₃Te₄₅", "family": "chalcogenide glasses", "design": {"Ge": 29, "As": 13, "Sb": 13, "Si": 0, "Ga": 0, "chalcogens": {"Te": 100}}, "nominal_atomic_percent": {"Ge": 29, "As": 13, "Sb": 13, "Te": 45.0}, "method": "One small cell of this glass, which a learned potential quenched from the melt. r²SCAN-D3 in the DFT code relaxed the atoms without spin, in a cell whose volume the potential had set, and HSE06 was run on the result. A gap lies between a cell's highest filled and lowest empty levels at Γ. The gap without tail states leaves about four orbitals per hundred atoms out of each band. The formation energy is from the elements' crystals, with no correction. The quench is many orders of magnitude faster than any real melt's, and the glass has no hydrogen or pores, so a deposited film may be denser or lighter. This composition may crystallise or unmix when it is really melted. In tests r²SCAN-D3 lowered the potential's resting cells by 20 to 75 meV/atom, so the potential's structures are approximate.", "check_against_measurements": "None of these values has been checked against measurements.", "atoms_in_the_cell": {"As": 10, "Ge": 23, "Sb": 10, "Te": 36}, "shows_crystalline_order": false, "formation_energy_ev_per_atom": 0.054, "r2scan_gap_ev": 0.552, "r2scan_gap_without_tail_states_ev": 0.981, "hse06_gap_ev": 0.776, "hse06_gap_without_tail_states_ev": 1.263, "relaxation": {"converged": true, "steps": 11, "energy_change_ev": -2.675, "largest_force_left_ev_per_angstrom": 0.041}, "structure_from_the_learned_potential": {"cubic_cell_side_angstrom": 13.563, "positions_angstrom": {"As": [[5.537, 2.246, 7.067], [8.834, 4.058, 12.98], [3.248, 10.995, 9.054], [11.737, 9.046, 1.601], [13.027, 9.688, 7.233], [0.631, 9.58, 1.677], [1.392, 10.53, 13.083], [12.212, 12.922, 1.471], [0.6, 11.875, 2.601], [13.311, 10.9, 4.833]], "Ge": [[10.893, 11.067, 0.451], [4.95, 4.508, 8.309], [11.073, 4.865, 13.545], [10.69, 8.549, 7.827], [11.236, 9.9, 3.885], [3.863, 1.871, 12.41], [7.86, 7.949, 3.832], [6.888, 3.96, 3.758], [6.221, 7.798, 0.437], [4.054, 1.515, 5.221], [7.507, 12.342, 11.738], [6.066, 8.643, 11.684], [3.681, 1.234, 9.951], [6.648, 0.065, 1.876], [2.457, 8.012, 12.124], [8.573, 3.792, 1.911], [3.806, 4.5, 11.956], [9.102, 10.746, 10.455], [4.738, 11.8, 7.23], [7.536, 3.301, 6.058], [1.779, 9.285, 8.051], [13.181, 5.458, 10.576], [3.521, 6.085, 2.103]], "Sb": [[1.141, 5.841, 6.671], [3.729, 11.394, 0.555], [11.989, 3.131, 6.639], [0.259, 13.138, 12.884], [6.9, 10.492, 3.91], [9.971, 1.647, 12.685], [5.076, 11.129, 11.546], [8.943, 4.798, 9.821], [1.285, 3.709, 3.096], [12.226, 12.065, 8.242]], "Te": [[9.419, 11.738, 4.171], [8.203, 11.197, 0.497], [2.329, 0.904, 0.791], [7.79, 5.603, 7.282], [8.31, 8.217, 10.46], [9.439, 11.343, 7.898], [0.549, 6.323, 3.973], [12.539, 1.978, 9.188], [6.092, 0.11, 8.599], [3.462, 12.553, 5.085], [11.614, 5.691, 8.237], [5.557, 5.237, 0.464], [12.581, 2.85, 12.848], [4.292, 8.817, 1.926], [9.749, 1.904, 9.754], [4.418, 7.028, 10.467], [9.53, 1.707, 6.25], [0.664, 8.025, 10.097], [2.459, 3.607, 9.359], [10.271, 7.818, 5.195], [5.772, 6.263, 4.306], [1.851, 2.87, 5.759], [12.538, 13.254, 5.673], [6.299, 3.564, 10.43], [11.657, 6.99, 12.269], [3.24, 7.742, 6.597], [6.381, 9.853, 6.637], [9.075, 1.244, 2.364], [12.258, 2.557, 3.223], [8.646, 7.469, 1.386], [4.959, 2.35, 2.893], [11.532, 10.914, 11.487], [6.406, 1.197, 12.976], [10.881, 5.012, 2.662], [1.683, 5.717, 13.382], [1.736, 13.096, 9.297]]}}, "structure_relaxed_by_dft": {"cubic_cell_side_angstrom": 13.563, "positions_angstrom": {"As": [[5.623, 2.087, 6.83], [8.851, 4.059, 13.098], [3.175, 10.604, 8.985], [11.736, 9.189, 1.619], [12.724, 9.484, 7.196], [0.61, 9.804, 1.62], [1.414, 10.706, 13.015], [12.357, 13.141, 1.593], [0.646, 11.987, 2.678], [13.498, 10.882, 4.807]], "Ge": [[10.901, 11.306, 0.687], [4.808, 4.186, 8.007], [11.142, 4.817, 13.484], [10.493, 8.521, 8.053], [11.328, 9.917, 3.975], [4.053, 1.946, 12.327], [8.008, 8.08, 3.749], [6.986, 4.21, 3.708], [6.134, 7.778, 0.331], [3.827, 1.743, 5.15], [7.634, 12.536, 11.955], [6.082, 8.767, 11.632], [3.736, 0.689, 10.142], [6.598, 0.315, 2.15], [2.553, 7.978, 12.123], [8.734, 3.813, 2.003], [4.03, 4.589, 11.604], [9.035, 10.72, 10.79], [4.524, 11.566, 7.141], [7.471, 3.431, 6.009], [1.456, 9.112, 8.025], [13.37, 5.369, 10.442], [3.57, 5.889, 1.762]], "Sb": [[0.452, 6.421, 5.872], [3.637, 11.471, 0.85], [11.987, 2.955, 6.784], [0.225, 13.195, 12.861], [6.979, 10.555, 4.097], [9.892, 1.58, 12.81], [5.173, 11.333, 11.824], [8.868, 4.82, 9.822], [1.429, 3.796, 3.017], [12.25, 11.906, 8.292]], "Te": [[9.52, 11.749, 4.46], [8.254, 11.39, 0.757], [2.525, 0.825, 0.635], [7.817, 5.689, 7.321], [8.548, 8.009, 11.025], [9.44, 11.24, 8.135], [0.641, 6.528, 3.047], [12.079, 1.605, 9.304], [5.78, 13.12, 8.876], [3.748, 12.529, 4.867], [11.563, 5.448, 8.257], [5.739, 5.215, 0.142], [12.566, 2.765, 12.857], [4.21, 8.69, 1.865], [9.299, 1.847, 9.792], [4.491, 7.221, 10.277], [9.406, 1.757, 6.295], [0.557, 8.045, 10.242], [2.632, 2.883, 9.163], [10.241, 7.795, 5.227], [5.98, 6.526, 4.33], [1.782, 3.741, 5.802], [12.778, 13.165, 5.778], [6.301, 3.416, 10.183], [11.768, 6.876, 12.092], [2.862, 7.719, 6.388], [6.257, 9.64, 6.692], [9.154, 1.286, 2.488], [12.336, 2.736, 3.153], [8.67, 7.658, 1.24], [5.065, 2.639, 2.878], [11.523, 11.074, 11.7], [6.537, 1.341, 13.193], [10.999, 5.123, 2.66], [1.8, 5.573, 13.25], [1.685, 12.622, 9.623]]}}, "run_times": ["a learned potential's quench at 0.5 K/ps in LAMMPS, 4 melts to a run, 4 runs (400 atoms): 5,782 to 7,495 s each on 4 vCPUs (AMD EPYC).", "a learned potential's quench of 6 small cells in LAMMPS (78 atoms): 263 s on 4 vCPUs (AMD EPYC).", "r²SCAN-D3 relaxation, 6 runs (78 to 81 atoms): 167 to 467 s each on 16 vCPUs (AMD EPYC, Intel Xeon).", "r²SCAN-D3 single point, 6 runs (78 to 81 atoms): 10 to 46 s each on 16 vCPUs (AMD EPYC, Intel Xeon).", "HSE06 single point, 6 runs (78 to 81 atoms): 29 to 73 s each on 16 vCPUs (AMD EPYC, Intel Xeon)."]}